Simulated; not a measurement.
{"property": "segregation of a dopant, solute or vacancy to a planar fault", "host": "AlAs", "host_structure": "zinc-blende", "fault": "antiphase boundary on (1 1 0)", "guest": "Si on a site of As, at a charge of −1", "series": ["Guests on sites of As at the antiphase boundary on (1 1 0) in zinc-blende AlAs"], "definition": "A segregation energy is that of the cell with the guest at a site, less that with it at the reference, 9.1 Å from the fault's middle. A negative one means that the fault binds the guest. The two elements change places across the boundary, so that as built like atoms bond, as many of each. As the clean fault relaxed, its two sides moved 0.4 Å sideways from the ideal structure's. The cell has a uniform background of opposite charge, and no free carriers. The record is for this charge alone, which needn't be the stable one.", "method": "r²SCAN, with plane waves and PAW, in a fixed periodic cell of 216 sites, in which the faults lie 18 Å apart and the guest 11.4 Å from its images. The learned potential PET-MAD, which knows no charge, relaxed 20 starts, with the guest or its neighbours pushed off each site. r²SCAN relaxed every atom, from each ideal site, shaken and without symmetry. The plane waves faded out smoothly about a cutoff of 390 eV, with Gaussian smearing of 0.01 eV, and energies are taken to zero width. The k-mesh was 2×2×1, shifted off Γ. The DFT code's search for lower electronic states ran on each final structure, and included magnetic ones. HSE06 and PBEsol repeated the main sites as single points on r²SCAN's structures, at 300 and 300 eV. The structures were scaled by 0.999 for PBEsol, which brings the pure host to that functional's own volume. There is no spin–orbit coupling, and no vibration or temperature. Neighbours are listed out to 3.00 Å, or to 1.22 times the nearest one's distance if that is more.", "known_errors": "No segregation energy has been checked against a measurement. Wider or longer cells moved ten guests' energies by 0.003 eV (3%) on average, and at most by 0.019. A search with about three times the starts, and harder shakes, changed one of 32 cases drawn at random by over 0.01 eV: an interstitial H, by 0.08. None of those guests had a lone pair.", "doubts": ["Some of these results are doubtful; see the notes after them."], "segregation_energy_on_the_site_nearest_the_fault's_middle_eV": {"r2SCAN": -0.588, "HSE06": -0.577, "PBEsol": -0.522}, "agreement": "The methods agree on the sign. They span 0.066, or 12% of their mean size.", "sites": [{"height_ang": -1.08, "segregation_energy_eV": {"r2SCAN": -0.588, "HSE06": -0.577, "PBEsol": -0.522}, "r2SCAN": {"without_the_guest": {"neighbours_ang": "1 As at 2.462, 2 Al at 2.484, 1 Al at 2.492"}, "neighbours_ang": "1 As at 2.403, 2 Al at 2.426, 1 Al at 2.432", "move_off_the_site_ang": 0.04, "gap_on_a_mesh_that_misses_the_band_edges_eV": 1.08}}, {"height_ang": -3.09, "segregation_energy_eV": {"r2SCAN": 0.047, "HSE06": 0.049, "PBEsol": 0.044}, "r2SCAN": {"without_the_guest": {"neighbours_ang": "1 Al at 2.444, 2 Al at 2.451, 1 Al at 2.462"}, "neighbours_ang": "1 Al at 2.390, 2 Al at 2.396, 1 Al at 2.406", "move_off_the_site_ang": 0.01, "gap_on_a_mesh_that_misses_the_band_edges_eV": 1.18}}, {"height_ang": -5.05, "segregation_energy_eV": {"r2SCAN": -0.019}, "r2SCAN": {"without_the_guest": {"neighbours_ang": "2 Al at 2.458, 2 Al at 2.470"}, "neighbours_ang": "2 Al at 2.399, 2 Al at 2.413", "move_off_the_site_ang": 0.01, "gap_on_a_mesh_that_misses_the_band_edges_eV": 1.3}}, {"height_ang": -7.09, "segregation_energy_eV": {"r2SCAN": 0.028}, "r2SCAN": {"without_the_guest": {"neighbours_ang": "2 Al at 2.454, 2 Al at 2.458"}, "neighbours_ang": "4 Al at 2.397", "move_off_the_site_ang": 0.0, "gap_on_a_mesh_that_misses_the_band_edges_eV": 1.4}}, {"height_ang": 9.09, "role": "the reference", "stands_at_eV": 0.0, "r2SCAN": {"without_the_guest": {"neighbours_ang": "2 Al at 2.460, 2 Al at 2.465"}, "neighbours_ang": "2 Al at 2.400, 2 Al at 2.408", "move_off_the_site_ang": 0.0, "gap_on_a_mesh_that_misses_the_band_edges_eV": 1.5}}], "clean_fault_r2SCAN": {"energy_mJ_per_m2": 978, "expansion_along_the_normal_ang": 0.1, "volume_for_each_site_ang3": 23.02}, "perfect_crystal_r2SCAN": {"space_group": "F-43m (216)", "unstrained_cell_to_which_the_indices_refer": {"a_ang": 5.679, "b_ang": 5.679, "c_ang": 5.679, "alpha": 90.0, "beta": 90.0, "gamma": 90.0}, "bulk_modulus_at_fixed_shape_and_sites_GPa": 76, "unstrained_gap_eV": 1.81}, "structures_r2SCAN": {"about": "The atoms are those nearest the guest, in Å from it, with z along the fault's normal.", "cell_ang": [[0.0, 11.358, 0.0], [-12.047, 0.0, 0.0], [0.0, 0.0, 36.341]], "at_a_height_of_-1.08_ang": ["Si 0.000 0.000 0.000", "As 0.001 1.144 2.113", "Al -1.958 -1.432 0.042", "Al 1.958 -1.433 0.041", "Al 0.001 1.487 -1.925", "Al -1.975 2.606 2.035", "Al 1.978 2.606 2.035", "As -2.013 -2.757 -2.051", "As 2.016 -2.757 -2.051", "As 0.001 0.096 -4.001", "As 4.015 -0.023 -0.043", "As -4.016 -0.022 -0.043", "Al 0.001 -0.345 4.067", "As -2.000 2.934 -2.063", "As 2.002 2.934 -2.063", "Al -2.023 -3.052 1.996", "Al 2.024 -3.052 1.996"], "at_the_reference": ["Si 0.000 0.000 0.000", "Al -1.958 1.388 0.000", "Al 1.959 1.387 0.000", "Al 0.000 -1.393 -1.964", "Al 0.001 -1.393 1.964", "As -4.014 0.011 0.000", "As 4.015 0.010 0.000", "As -2.003 -2.848 -2.011", "As -2.003 -2.848 2.011", "As 2.004 -2.848 -2.010", "As -2.018 2.850 -1.996", "As -2.018 2.849 1.996", "As 2.004 -2.848 2.011", "As 2.019 2.850 -1.995", "As 2.019 2.849 1.996", "As 0.000 -0.009 -4.040", "As 0.000 -0.009 4.040"]}, "notes_on_the_results": {"doubts": ["The two farthest sites differ by 0.028 eV, or 5% of the largest energy near the fault, so the reference is that uncertain."]}, "run_times": ["r²SCAN relaxation of the perfect crystal, in the DFT code (2 atoms): 7 s on 8 vCPUs (AMD EPYC).", "a search of a boundary's structures on the learned potential PET-MAD (36 atoms): 32 s on 16 vCPUs (AMD EPYC).", "r²SCAN relaxation of a fault, with single points of it and of the perfect crystal, in the DFT code (36 atoms): 266 s on 16 vCPUs (AMD EPYC).", "a search of a guest's sites and forms on the learned potential PET-MAD (216 atoms): 82 s on 16 vCPUs (Intel Xeon).", "r²SCAN runs of the wide cell without a guest, in the DFT code, 2 runs (216 atoms): 25 to 139 s each on 16 vCPUs (AMD EPYC).", "r²SCAN relaxation and single point of a guest at one site, in the DFT code, 5 runs (216 atoms): 385 to 718 s each on 16 vCPUs (AMD EPYC, Intel Xeon).", "HSE06 single points on r²SCAN's structures, in the DFT code (216 atoms): 65 s on one H100.", "PBEsol search for the perfect crystal's volume, in the DFT code (2 atoms): 4 s on 8 vCPUs (AMD EPYC).", "PBEsol single points on r²SCAN's structures, in the DFT code, 3 runs (216 atoms): 190 to 316 s each on 16 vCPUs (AMD EPYC, AMD EPYC 9755, Intel Xeon)."]}